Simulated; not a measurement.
{"formula": "Li7N2At", "space_group": "R3m", "property": "relaxed structure and formation energy", "method": {"name": "r²SCAN", "program": "our DFT code", "known_error": "On compounds other than oxides and halides in our tests, it missed measured formation enthalpies by 0.06 eV per atom and volumes by 1.6% on average."}, "notes": ["The values with spin–orbit coupling rest on a further run, with no atom moved. All the others leave it out. In our tests on six compounds, our DFT code and VASP differed by 0.01 eV per atom on average in the coupling's effect on the formation energy.", "The hull is built from a list of measured and predicted phases of these elements, in the same method. Most of those were relaxed by a learned potential and then loosely by DFT, which in a few left the potential's cell as it was.", "A label such as Li1 counts that element's sites, in the structure's order.", "The formation energy is relative to bcc Li, N₂ molecules and solid At₂ (a calculated form, as the solid has never been made).", "Nearly all the compounds of At from which the hull is built are copies of like elements' compounds, so a missing competing phase is likelier than usual.", "Spin–orbit coupling, left out unless a result names it, is strong in At. In our r²SCAN tests it raised four astatides' formation energies by 0.2 eV per At atom, lowered KAtF₄'s by as much, and narrowed the astatides' gaps by up to 0.9 eV.", "Astatine has no stable isotope, so this crystal is radioactive.", "The gap in r²SCAN is typically 20 to 30% too narrow, by our tests."], "structure": {"cell": {"a": 7.337, "c": 18.078}, "sites": [["Li", "3a", 0, 0, 0], ["Li", "3a", 0, 0, 0.1137], ["Li", "9b", 0.1154, 0.8846, 0.4113], ["Li", "9b", 0.1406, 0.8594, 0.1758], ["Li", "9b", 0.1733, 0.8267, 0.7247], ["Li", "9b", 0.2128, 0.7872, 0.9611], ["N", "3a", 0, 0, 0.2257], ["N", "9b", 0.1538, 0.8462, 0.0628], ["At", "3a", 0, 0, 0.6015], ["At", "3a", 0, 0, 0.8416]], "relaxed_in": "r²SCAN", "before_relaxation": {"source": "a guess, made by putting other elements into another crystal's structure, with its cell estimated from like compounds, by learned potentials and a fit to DFT's volumes", "space_group": "Cm", "cell": {"a": 12.69, "b": 7.31, "c": 7.308, "beta": 125.05}, "sites": [["Li", "2a", 0, 0, 0], ["Li", "2a", 0.0576, 0, 0.5415], ["Li", "2a", 0.1749, 0, 0.8794], ["Li", "2a", 0.2717, 0, 0.6993], ["Li", "2a", 0.645, 0, 0.6476], ["Li", "2a", 0.8551, 0, 0.353], ["Li", "4b", 0.0357, 0.2395, 0.7121], ["Li", "4b", 0.0652, 0.2122, 0.3542], ["Li", "4b", 0.3177, 0.3264, 0.6442], ["Li", "4b", 0.3186, 0.3175, 0.9998], ["N", "2a", 0.9477, 0, 0.2078], ["N", "2a", 0.9564, 0, 0.6919], ["N", "4b", 0.1855, 0.2286, 0.6924], ["At", "2a", 0.3324, 0, 0.3536], ["At", "2a", 0.5687, 0, 0.0748]]}}, "values": {"formation_energy_eV_per_atom": -0.613, "energy_above_hull_meV_per_atom": 0, "band_gap_eV": 1.95, "gap_is_direct": false, "least_direct_gap_eV": 1.98, "density_g_per_cm3": 3.39, "volume_Å3_per_atom": 14.05, "magnetic_order": "none", "formation_energy_with_spin_orbit_eV_per_atom": -0.59, "band_gap_with_spin_orbit_eV": 1.92, "least_direct_gap_with_spin_orbit_eV": 1.92, "dimensions_of_bonding": 3, "is_polar": true, "nearest_neighbours_Å": {"Li–N": 1.97, "Li–Li": 2.06, "Li–At": 2.86}, "neighbours": {"Li1": "4 Li (1 at 2.06 and 3 at 2.29 Å), 3 N at 2.26 Å and 1 At at 2.86 Å [3 more Li at 2.79 Å]", "Li2": "4 N (1 at 2.02 and 3 at 2.16 Å) and 4 Li (1 at 2.06 and 3 at 2.11 Å) [LiN₄ tetrahedron, angles 103 to 115°]", "Li3": "2 N at 2.02 Å (156° apart), 8 Li at 2.54 to 2.77 Å and 1 At at 3.28 Å [2 more At at 3.74 to 3.79 Å]", "Li4": "2 N at 2.00 and 2.05 Å, 7 Li (1 at 2.11 and 6 at 2.72 to 2.87 Å) and 1 At at 2.97 Å", "Li5": "2 N at 2.00 Å (116° apart), 4 Li (1 at 2.27, 1 at 2.29 and 2 at 2.56 Å) and 2 At at 3.05 and 3.13 Å [LiN₂At₂ tetrahedron, angles 89 to 116°; 4 more Li at 2.87 to 3.00 Å]", "Li6": "2 N at 1.97 and 1.99 Å (151° apart), 9 Li at 2.59 to 3.00 Å and 1 At at 3.46 Å [2 more At at 3.75 Å]", "N1": "7 Li (3 at 1.97, 3 at 2.00 and 1 at 2.02 Å)", "N2": "8 Li at 1.99 to 2.26 Å [distorted NLi₈ triangular dodecahedron]", "At1": "6 Li (3 at 2.97 and 3 at 3.13 Å) [AtLi₆ octahedron, angles 75 to 96°]", "At2": "10 Li at 2.86 to 3.46 Å"}, "lowest_mixture_of_other_formulas": [{"formula": "Li10N3At", "space_group": "P-6m2", "share_of_atoms": 0.84, "formation_energy_eV_per_atom": -0.566, "structure_is_by_analogy": true}, {"formula": "Li5NAt2", "space_group": "Immm", "share_of_atoms": 0.16, "formation_energy_eV_per_atom": -0.828, "structure_is_by_analogy": true}], "energy_above_that_mixture_meV_per_atom": -5}, "notes_on_the_results": {"notes": ["DFT reaches this structure both by itself and after a learned potential has taken the relaxation's first steps. No distortion of lower symmetry was looked for, except any that an order of spins or orbitals brings, so the crystal may be unstable against one.", "The crystal's relaxation began in space group Cm with 20 atoms in the primitive cell, and ended within 0.03 Å of the higher symmetry of space group R3m.", "Through its 2 to 4 N, each Li shares a face with 0 to 1 Li, edges with 0 to 6 Li, and corners with 10 to 14 Li (Li–N–Li 78 to 168°). That count leaves out At.", "No other structure of this formula was found to lie lower.", "No moments survive from a start with parallel spins.", "The band gap is indirect, from a point near k = (0.27, 0.42, 0.5) to Γ. The least direct gap lies at Γ. Here k is in the reciprocal axes of the conventional cell."]}, "run_times": {"relaxation_and_ground_state": ["The learned potential PET-MAD, first guess at the structure, which DFT may not use (20 atoms): 24 s on 4 vCPUs (AMD EPYC).", "Our DFT code, r²SCAN single point, 2 runs (20 atoms): 14 s (3×3×3 k-mesh) and 90 s (36 k-points, spin-polarised) on 4 vCPUs (Intel Xeon).", "Our DFT code, r²SCAN single point (20 atoms, 48 k-points, spin-polarised): 12 s on 16 vCPUs (AMD EPYC).", "Our DFT code, r²SCAN relaxation, 3 runs (20 atoms): from 11 s (24 k-points, 5 steps) to 30 s (36 k-points, 13 steps) on 16 vCPUs, summing to 66 s.", "Our DFT code, r²SCAN single point with band energies, 2 runs (20 atoms, 3×3×3 k-mesh): 10 s (bands at 39 k-points) and 16 s (bands at 88 k-points) on 16 vCPUs.", "Our DFT code, r²SCAN single point with band energies (20 atoms, 3×3×3 k-mesh, bands at 17 k-points): 20 s on 4 vCPUs (Intel Xeon).", "Our DFT code, r²SCAN+SOC single point with band energies (20 atoms, 3×3×3 k-mesh, bands at 13 k-points): 22 s on 16 vCPUs (AMD EPYC).", "Together these used 43 vCPU-minutes."]}}